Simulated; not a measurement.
{"material": "Pm-3m HoHg(111) on Fm-3m Li₂O(111)", "family": "metals on semiconductors and insulators", "design": {"substrate": "Li2O", "film": "HoHg", "fit": 1}, "method": "One abrupt interface between two stoichiometric slabs in vacuum, at 0 K, with the film strained to the substrate. Indices are on the axes of each space group's standard setting. Each crystal was relaxed beforehand in r²SCAN+rVV10 in VASP. The learned potential PET-MAD ranked its faces and endings, and with D3 chose the arrangement, and but for magnetic metals and some other magnets set the film's thinning and inner displacements and each slab's far face, which DFT holds as they are. r²SCAN+rVV10 in our DFT code (PAW, 480 eV, dipole correction) relaxed up to 6 Å on each side of the interface, and the same atoms of each slab alone, for up to three pairs of endings. The values are those of the pair with the highest work of separation less the cost of its two cuts, which is the potential's less what the bare slabs gain in DFT. Band edges are those of the unstrained bulk crystals in HSE06, plus any spin–orbit shift from r²SCAN in VASP, lined up by the atoms' potentials in each slab's middle, and followed to the interface along any field there.", "check_against_measurements": {"summary": "The barriers were compared with published measurements on 249 pairs, whatever face was measured and with a pair's two barriers related by its measured gap, and were 0.45 eV off for electrons and 0.53 for holes (root mean square), with the largest misses on wide gaps. Their differences between two substrates under one metal beat predicting none, though for electrons only narrowly without the gaps of over 5 eV, but those between two metals on one substrate didn't: they were 0.44 eV off against 0.38, though 70% of those measured at 0.2 eV or more had the right sign. The works were compared with those of 62 pairs, mostly from liquid drops on ceramics or glass and then raised by 28% (the median by which the solid metals' calculated surface energies exceed their liquids' measured surface tensions), and were 0.76 J/m² too high on average, most of all on nitrides, SiC and diamond, and their differences were worse than predicting none (1.04 against 0.54 J/m²). The dipole is unchecked. Where two metals' barriers were calculated to differ by 0.65 eV or more, the measured difference was typically a third of that, so a ranking of metals is the calculation's, and may not hold in real contacts. The 25 electron barriers that were calculated at 0.6 eV or less, with 1.5 eV or more for holes, were 0.5 eV too low on average. About a fifth of the library was added after this comparison: most of its magnets, ordered alloys and semimetals, every crystal of over 24 atoms, and those with Pr, Nd or a noble gas. Eleven electron barriers with those metals, seven of them Cr's, were then 0.77 eV off, or 0.43 without Cr on BN, which was 2.2 eV too low. Three more were stopped unfinished.", "properties": {"electron barrier": {"bar": "missed, with an error in a change of substrate of 0.63 eV, against a bar of 0.40 and 1.31 for predicting no change", "least_change_taken_as_resolved": "0.65 eV"}, "hole barrier": {"bar": "missed, with an error in a change of substrate of 0.80 eV, against a bar of 0.40 and 1.71 for predicting no change", "least_change_taken_as_resolved": "0.8 eV"}}, "failed": {"a barrier's change between two metals on one substrate": "an error of 0.44 eV, against a bar of 0.40 and 0.38 for predicting no change", "work of separation": "an error in a change of 1.04 J/m², against a bar of 0.45 and 0.54 for predicting no change"}}, "known_limit": "Against measurements of liquid metals on crystals with a gap, this method's works of separation did worse than predicting no change. They are those of ideal, clean faces, and can be many times the measured ones, above all on diamond, SiC and nitrides. Where our DFT code holds a lanthanide's 4f shell in the core, it uses pslibrary's PAW files with an added f projector. That projector was set by agreement with VASP, so a repeat in VASP isn't wholly independent. Our DFT code often warns that a k-mesh, which is shifted off Γ, lacks the crystal's symmetry. For 107 bulk crystals with that warning, the HSE06 gaps were within 0.1 eV of VASP's. Its effect on the slabs is untested.", "warnings": ["The 4f electrons of Ho are held in the core, as for a trivalent atom, by pslibrary's PAW files with an added f projector that was set by agreement with VASP.", "Nothing tests how far the two crystals would react in time, or whether this interface could be grown. Other faces, endings or oxygen contents can give very different values."], "caution": "Some of these results are doubtful; see the notes after them.", "substrate": {"formula": "Li2O", "space_group": "Fm-3m", "lattice_lengths_A": [4.565, 4.565, 4.565], "face": "(111)", "cells_in_the_ending": 1, "outer_planes_before_relaxing": "Li, O at 0.7 Å, Li at 1.3 Å, Li at 2.6 Å", "on_the_relaxed_bare_face": "each element's outermost atom lies at a depth of 0.0 Å for Li and 0.6 Å for O", "hse06_gap_eV": 6.67, "r2scan_rvv10_gap_without_spin_orbit_coupling_eV": 5.72, "spin_orbit_coupling_included": false, "bare_ionisation_energy_eV": 4.97, "bare_electron_affinity_eV": -1.69}, "film": {"formula": "HoHg", "space_group": "Pm-3m", "lattice_lengths_A": [3.66, 3.66, 3.66], "face": "(111)", "cells_in_the_ending": 1, "outer_planes_before_relaxing": "Ho, Hg at 1.1 Å, Ho at 2.1 Å", "on_the_relaxed_bare_face": "each element's outermost atom lies at a depth of 0.0 Å for Ho and 0.8 Å for Hg", "note": "The lattice lengths are the unstrained crystal's, and the bare levels the strained film's.", "bare_work_function_eV": 2.64}, "fit": "3 cells of HoHg(111) on 7 of Li₂O(111), with [1-21] along [2-31], in 63.2 Å² and 183 atoms; the film is strained by −4.7% and −4.7% in the plane and +4.9% along its normal", "values": {"electron_barrier_eV": 1.92, "hole_barrier_eV": 4.75, "work_of_separation_J_per_m2": 1.01, "shortest_distance_across_A": 2.18, "interface_dipole_eV": 2.42}, "standard_errors": {"electron_barrier_eV": 0.07, "hole_barrier_eV": 0.07, "interface_dipole_eV": 0.07}, "definitions": {"electron_barrier_eV": "The substrate's conduction edge less the Fermi level.", "hole_barrier_eV": "The Fermi level less the substrate's valence edge.", "work_of_separation_J_per_m2": "The energy to part the interface into two relaxed slabs, with the film still strained.", "shortest_distance_across_A": "The shortest distance between an atom of the substrate and one of the film.", "interface_dipole_eV": "How far joining raises the film's levels against the substrate's, from where a common vacuum level puts them.", "standard_errors": "Rough allowances for tied endings, a field in a slab, charge in r²SCAN's bands or a semimetal's gap on the k-mesh. They aren't statistical, and leave out the method's own error."}, "search": ["the learned potential PET-MAD, with D3's dispersion, relaxed 32 placings of 2 pairs of endings, and has a work of separation of 1.30 J/m² for this one", "Li₂O ends, before relaxing and in one cell of its face, in Li, O at 0.7 Å, Li at 1.3 Å, Li at 2.6 Å", "HoHg ends, before relaxing and in one cell of its face, in Ho, Hg at 1.1 Å, Ho at 2.1 Å", "the potential has no spin, and was given Y in place of Ho"], "other_endings": ["in the same DFT with HoHg ending in Hg, Ho at 1.1 Å, Hg at 2.1 Å, which ranks 0.21 J/m² behind: electron barrier 1.86 eV, hole barrier 4.80 eV, dipole +4.08 eV and work of separation 0.82 J/m², with a bare work function of 4.25 eV for HoHg and Ho–O nearest across (its joined cell's furthest atom, of Ho, moved 1.26 Å; less sure, for a field in a slab and a rearranged joined cell)"], "bonding": "shortest distance across 2.18 Å (Ho–O, the film's atom first); contacts within 1.17 times their covalent radii and 0.7 Å of both atoms' shortest: Ho–O 6.3 per nm² at 2.18–2.35 Å, Ho–Li 19.0 per nm² at 2.65–3.74 Å, Hg–Li 4.8 per nm² at 2.79–2.91 Å", "structure": {"cell_A": [[-1.614, 8.386, 0.0], [-6.455, -5.591, 0.0], [0.0, 0.0, 44.8]], "symbols": "Li O Li Li O Li Li O Li Li O Li Li O Li Li O Li Li O Li Li O Li Li O Li Li O Li Li O Li Li O Li Li O Li Li O Li Li O Li Li O Li Li O Li Li O Li Li O Li Li O Li Li O Li Li O Li Li O Li Li O Li Li O Li Li O Li Li O Li Li O Li Li O Li Li O Li Li O Li Li O Li Li O Li Li O Li Li O Li Li O Li Li O Li Li O Li Li O Li Li O Li Li O Li Li O Li Li O Li Li O Li Li O Li Li O Li Li O Li Li O Li Li O Li Hg Ho Hg Ho Hg Ho Hg Ho Hg Ho Hg Ho Hg Ho Hg Ho Hg Ho Hg Ho Hg Ho Hg Ho Hg Ho Hg Ho Hg Ho Hg Ho Hg Ho Hg Ho", "substrate_atoms": 147, "positions_from_the_learned_potential_A": [[-4.84, -0.93, 6.86], [-6.45, -0.0, 7.48], [-3.22, -1.86, 8.14], [-6.46, -0.0, 9.45], [-3.22, -1.86, 10.11], [-4.84, -0.93, 10.76], [-3.23, -1.86, 12.06], [-4.84, -0.93, 12.72], [-6.46, 0.0, 13.38], [-4.84, -0.93, 14.7], [-6.46, 0.0, 15.36], [-3.23, -1.86, 16.02], [-6.46, 0.0, 17.33], [-3.23, -1.86, 17.99], [-4.84, -0.93, 18.65], [-3.26, -1.87, 19.92], [-4.87, -0.9, 20.66], [-6.57, -0.01, 21.24], [-4.89, -1.12, 22.53], [-4.87, -2.91, 23.29], [-3.58, -1.77, 24.15], [-6.45, 1.86, 6.86], [-8.07, 2.79, 7.48], [-4.84, 0.93, 8.14], [-1.61, 8.38, 9.45], [-4.84, 0.93, 10.11], [-6.45, 1.86, 10.76], [-4.84, 0.93, 12.06], [-6.46, 1.86, 12.72], [-8.07, 2.8, 13.38], [-6.46, 1.86, 14.7], [-8.07, 2.8, 15.36], [-4.84, 0.93, 16.02], [-8.07, 2.8, 17.33], [-4.84, 0.93, 17.99], [-6.46, 1.86, 18.65], [-4.85, 0.93, 19.88], [-6.42, 1.87, 20.7], [-0.07, 0.02, 21.27], [-6.57, 2.11, 22.64], [-6.36, 0.15, 23.19], [-4.88, 0.94, 22.22], [-3.23, 1.86, 6.86], [-4.84, 2.79, 7.48], [-1.61, 0.93, 8.14], [-4.84, 2.79, 9.45], [-1.61, 0.93, 10.11], [-3.23, 1.86, 10.76], [-1.61, 0.93, 12.06], [-3.23, 1.86, 12.72], [-4.84, 2.8, 13.38], [-3.23, 1.86, 14.7], [-4.84, 2.8, 15.36], [-1.61, 0.93, 16.02], [-4.84, 2.8, 17.33], [-1.61, 0.93, 17.99], [-3.23, 1.86, 18.65], [-1.61, 0.95, 19.92], [-3.25, 1.84, 20.64], [-4.82, 2.89, 21.21], [-3.07, 1.93, 22.51], [-3.45, -0.01, 23.13], [-1.94, 0.69, 23.94], [-4.84, 4.66, 6.86], [-4.84, -2.8, 7.48], [-3.22, 3.73, 8.14], [-4.84, -2.8, 9.45], [-3.22, 3.73, 10.11], [-4.84, 4.66, 10.76], [-3.23, 3.73, 12.06], [-4.84, 4.66, 12.72], [-4.84, -2.8, 13.38], [-4.84, 4.66, 14.7], [-4.84, -2.8, 15.36], [-3.23, 3.73, 16.02], [-4.84, -2.8, 17.33], [-3.23, 3.73, 17.99], [-4.84, 4.66, 18.65], [-3.2, 3.71, 19.92], [-4.81, 4.68, 20.65], [-4.84, -2.88, 21.25], [-4.68, 4.73, 22.6], [-4.72, 2.62, 23.17], [-3.0, 3.2, 24.28], [-6.45, -3.73, 6.86], [-1.61, 2.79, 7.48], [-6.45, 3.73, 8.14], [-1.61, 2.79, 9.45], [-6.45, 3.73, 10.11], [-6.45, -3.73, 10.76], [-6.46, 3.73, 12.06], [-6.46, -3.73, 12.72], [-1.61, 2.8, 13.38], [-6.46, -3.73, 14.7], [-1.61, 2.8, 15.36], [-6.46, 3.73, 16.02], [-1.61, 2.8, 17.33], [-6.46, 3.73, 17.99], [-6.46, -3.73, 18.65], [-6.47, 3.72, 19.92], [-6.45, -3.74, 20.62], [-1.54, 2.83, 21.27], [-6.43, -3.74, 22.56], [-0.11, 0.12, 23.36], [-5.71, 3.82, 24.14], [-1.61, 4.66, 6.86], [-3.23, 5.59, 7.48], [-6.45, -1.86, 8.14], [-3.23, 5.59, 9.45], [-6.45, -1.86, 10.11], [-1.61, 4.66, 10.76], [-6.46, -1.86, 12.06], [-1.61, 4.66, 12.72], [-3.23, 5.59, 13.38], [-1.61, 4.66, 14.7], [-3.23, 5.59, 15.36], [-6.46, -1.86, 16.02], [-3.23, 5.59, 17.33], [-6.46, -1.86, 17.99], [-1.61, 4.66, 18.65], [-6.44, -1.86, 19.93], [-1.64, 4.66, 20.67], [-3.21, 5.6, 21.1], [-1.72, 4.71, 22.71], [-1.5, 2.74, 23.28], [-6.54, -1.6, 23.98], [-1.61, -0.93, 6.86], [-3.23, -0.0, 7.48], [-1.61, 6.52, 8.14], [-3.23, -0.0, 9.45], [-1.61, 6.52, 10.11], [-1.61, -0.93, 10.76], [-1.61, 6.52, 12.06], [-1.61, -0.93, 12.72], [-3.23, -0.0, 13.38], [-1.61, -0.93, 14.7], [-3.23, -0.0, 15.36], [-1.61, 6.52, 16.02], [-3.23, -0.0, 17.33], [-1.61, 6.52, 17.99], [-1.61, -0.93, 18.65], [-1.6, 6.56, 19.92], [-1.6, -0.96, 20.66], [-3.17, -0.06, 21.21], [-1.66, -1.04, 22.68], [-3.24, 5.61, 23.58], [-1.41, 6.79, 24.17], [-2.7, 2.68, 37.94], [-7.0, -1.05, 36.95], [-3.23, 5.48, 35.81], [-2.7, 2.68, 34.62], [-7.0, -1.05, 33.5], [-3.23, 5.47, 32.32], [-2.7, 2.68, 31.21], [-6.94, -0.98, 30.05], [-3.25, 5.47, 29.0], [-2.57, 2.67, 27.74], [-6.93, -1.0, 26.54], [-3.25, 5.52, 25.82], [-4.31, -1.98, 37.94], [-2.16, -0.11, 36.95], [-4.84, 0.82, 35.81], [-4.31, -1.98, 34.62], [-2.16, -0.12, 33.5], [-4.85, 0.82, 32.32], [-4.31, -1.98, 31.21], [-2.26, -0.1, 30.04], [-4.83, 0.83, 28.46], [-4.38, -2.01, 27.73], [-2.26, -0.05, 26.53], [-4.89, 0.87, 24.95], [-7.54, 1.75, 37.94], [-5.39, 3.61, 36.95], [-6.46, -3.84, 35.81], [-7.54, 1.75, 34.62], [-5.39, 3.61, 33.5], [-6.46, -3.84, 32.32], [-7.54, 1.75, 31.21], [-5.35, 3.52, 30.04], [-6.45, -3.84, 29.03], [-7.59, 1.79, 27.79], [-5.37, 3.52, 26.68], [-6.41, -3.97, 25.31]], "relaxed_positions_A": [[-4.84, -0.93, 6.86], [-6.45, -0.0, 7.48], [-3.22, -1.86, 8.14], [-6.46, -0.0, 9.45], [-3.22, -1.86, 10.11], [-4.84, -0.93, 10.76], [-3.23, -1.86, 12.06], [-4.84, -0.93, 12.72], [-6.46, 0.0, 13.38], [-4.84, -0.93, 14.7], [-6.46, 0.0, 15.36], [-3.23, -1.86, 16.02], [-6.46, 0.0, 17.33], [-3.23, -1.86, 17.99], [-4.84, -0.93, 18.65], [-3.23, -1.87, 19.97], [-4.83, -0.89, 20.63], [-6.59, -0.13, 21.29], [-4.81, -1.13, 22.52], [-4.8, -2.87, 23.23], [-3.5, -1.73, 24.17], [-6.45, 1.86, 6.86], [-8.07, 2.79, 7.48], [-4.84, 0.93, 8.14], [-1.61, 8.38, 9.45], [-4.84, 0.93, 10.11], [-6.45, 1.86, 10.76], [-4.84, 0.93, 12.06], [-6.46, 1.86, 12.72], [-8.07, 2.8, 13.38], [-6.46, 1.86, 14.7], [-8.07, 2.8, 15.36], [-4.84, 0.93, 16.02], [-8.07, 2.8, 17.33], [-4.84, 0.93, 17.99], [-6.46, 1.86, 18.65], [-4.86, 0.93, 19.9], [-6.45, 1.82, 20.65], [-0.06, 0.03, 21.3], [-6.7, 1.81, 22.63], [-6.24, 0.0, 23.18], [-4.84, 0.93, 22.13], [-3.23, 1.86, 6.86], [-4.84, 2.79, 7.48], [-1.61, 0.93, 8.14], [-4.84, 2.79, 9.45], [-1.61, 0.93, 10.11], [-3.23, 1.86, 10.76], [-1.61, 0.93, 12.06], [-3.23, 1.86, 12.72], [-4.84, 2.8, 13.38], [-3.23, 1.86, 14.7], [-4.84, 2.8, 15.36], [-1.61, 0.93, 16.02], [-4.84, 2.8, 17.33], [-1.61, 0.93, 17.99], [-3.23, 1.86, 18.65], [-1.61, 0.99, 19.98], [-3.28, 1.85, 20.68], [-4.92, 2.92, 21.28], [-3.15, 2.11, 22.68], [-3.39, 0.09, 23.19], [-1.69, 0.85, 23.94], [-4.84, 4.66, 6.86], [-4.84, -2.8, 7.48], [-3.22, 3.73, 8.14], [-4.84, -2.8, 9.45], [-3.22, 3.73, 10.11], [-4.84, 4.66, 10.76], [-3.23, 3.73, 12.06], [-4.84, 4.66, 12.72], [-4.84, -2.8, 13.38], [-4.84, 4.66, 14.7], [-4.84, -2.8, 15.36], [-3.23, 3.73, 16.02], [-4.84, -2.8, 17.33], [-3.23, 3.73, 17.99], [-4.84, 4.66, 18.65], [-3.22, 3.7, 19.96], [-4.81, 4.66, 20.61], [-4.76, -2.94, 21.33], [-4.66, 4.57, 23.03], [-4.96, 2.55, 23.17], [-2.33, 2.97, 24.93], [-6.45, -3.73, 6.86], [-1.61, 2.79, 7.48], [-6.45, 3.73, 8.14], [-1.61, 2.79, 9.45], [-6.45, 3.73, 10.11], [-6.45, -3.73, 10.76], [-6.46, 3.73, 12.06], [-6.46, -3.73, 12.72], [-1.61, 2.8, 13.38], [-6.46, -3.73, 14.7], [-1.61, 2.8, 15.36], [-6.46, 3.73, 16.02], [-1.61, 2.8, 17.33], [-6.46, 3.73, 17.99], [-6.46, -3.73, 18.65], [-6.48, 3.71, 19.94], [-6.45, -3.72, 20.61], [-1.54, 2.93, 21.38], [-6.43, -3.72, 22.66], [-0.06, 0.06, 23.23], [-6.39, 3.67, 23.97], [-1.61, 4.66, 6.86], [-3.23, 5.59, 7.48], [-6.45, -1.86, 8.14], [-3.23, 5.59, 9.45], [-6.45, -1.86, 10.11], [-1.61, 4.66, 10.76], [-6.46, -1.86, 12.06], [-1.61, 4.66, 12.72], [-3.23, 5.59, 13.38], [-1.61, 4.66, 14.7], [-3.23, 5.59, 15.36], [-6.46, -1.86, 16.02], [-3.23, 5.59, 17.33], [-6.46, -1.86, 17.99], [-1.61, 4.66, 18.65], [-6.42, -1.89, 19.95], [-1.65, 4.66, 20.59], [-3.22, 5.54, 21.23], [-1.65, 4.84, 23.24], [-1.52, 2.81, 23.31], [-6.31, -1.85, 24.02], [-1.61, -0.93, 6.86], [-3.23, -0.0, 7.48], [-1.61, 6.52, 8.14], [-3.23, -0.0, 9.45], [-1.61, 6.52, 10.11], [-1.61, -0.93, 10.76], [-1.61, 6.52, 12.06], [-1.61, -0.93, 12.72], [-3.23, 0.0, 13.38], [-1.61, -0.93, 14.7], [-3.23, 0.0, 15.36], [-1.61, 6.52, 16.02], [-3.23, 0.0, 17.33], [-1.61, 6.52, 17.99], [-1.61, -0.93, 18.65], [-1.61, 6.52, 19.96], [-1.6, -0.97, 20.66], [-3.1, -0.02, 21.28], [-1.6, -1.03, 22.77], [-3.31, 5.72, 23.77], [-1.61, 7.4, 24.73], [-2.72, 2.76, 38.03], [-7.02, -0.97, 37.03], [-3.25, 5.56, 35.9], [-2.72, 2.76, 34.71], [-7.02, -0.97, 33.58], [-3.26, 5.55, 32.4], [-2.72, 2.75, 31.29], [-6.93, -0.89, 30.17], [-3.27, 5.55, 29.29], [-2.66, 2.8, 28.0], [-6.94, -0.83, 26.56], [-3.34, 5.51, 25.94], [-4.33, -1.9, 38.03], [-2.18, -0.04, 37.03], [-4.87, 0.9, 35.9], [-4.33, -1.9, 34.71], [-2.18, -0.04, 33.58], [-4.87, 0.89, 32.4], [-4.33, -1.9, 31.29], [-2.29, -0.01, 30.17], [-4.87, 0.92, 28.58], [-4.29, -1.85, 27.91], [-2.33, 0.05, 26.53], [-4.9, 0.92, 24.78], [-7.56, 1.83, 38.03], [-5.41, 3.69, 37.03], [-6.48, -3.76, 35.9], [-7.56, 1.82, 34.71], [-5.41, 3.69, 33.58], [-6.49, -3.77, 32.4], [-7.56, 1.82, 31.29], [-5.41, 3.59, 30.15], [-6.47, -3.75, 29.36], [-7.64, 1.79, 27.96], [-5.31, 3.38, 26.65], [-6.36, -3.79, 26.4]], "largest_force_eV_per_A": 0.061}, "notes_on_the_results": {"warnings": ["The slab of Li₂O carries a field, by which its levels are put 0.44 eV lower at the interface than in its middle. The values are less sure for that.", "The joined cell has rearranged, moving an atom of Li in Li₂O by 1.8 Å, and another search could end elsewhere.", "The crystals have begun to react or mix, and the values include that. These atoms have lost at least half of their shortest bonds to their own crystal, and are bonded to the other: 2 Li of Li₂O (from O to Ho)."]}, "run_times": ["structure search with the learned potential PET-MAD and D3 (183 atoms): 384 s on 16 vCPUs (Intel Xeon).", "r²SCAN+rVV10 potentials and edges of a bulk crystal in our DFT code (3 atoms): 4 s on 16 vCPUs (AMD EPYC).", "HSE06 band edges of a bulk crystal in our DFT code (3 atoms): 4 s on 16 vCPUs (AMD EPYC).", "r²SCAN+rVV10 relaxation of a slab in our DFT code (183 atoms): 3,962 s on 16 vCPUs (Intel Xeon).", "r²SCAN+rVV10 single point of a slab in our DFT code, 2 runs (183 atoms): 2,163 to 5,141 s each on 16 vCPUs (Intel Xeon).", "r²SCAN+rVV10 relaxation of a slab in our DFT code, 3 runs (36 to 147 atoms): 29 to 84 s each on 16 vCPUs (AMD EPYC, Intel Xeon).", "r²SCAN+rVV10 single point of a slab in our DFT code, 3 runs (36 to 147 atoms): 44 to 146 s each on 16 vCPUs (AMD EPYC, Intel Xeon).", "r²SCAN+rVV10 relaxation of a slab in our DFT code (183 atoms): 2,428 s on 16 vCPUs (Intel Xeon)."]}